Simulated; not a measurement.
{"series": "Ordered monolayers: R–C≡CH → RCC* + ½ H₂; bare Rh(111); 4.02 molecules per nm²", "what_changes": "the tail", "about": "These values are gathered from the members' own records, and the series may have further members that aren't given here. A pair of members is compared in the methods that have both. The methods disagree on it if two put it in opposite orders, each by more than any stated margin, and it's otherwise too close to tell if one is within that margin. Signs are counted likewise. A percentage is null where the mean size is within the margin. Agreement between methods doesn't show that they're right.", "quantities": [{"quantity": "the energy of the equation, per molecule, in eV", "methods_and_checks": ["Plane-wave PAW DFT in VASP 6.6.1, at 0 K with no vibrations. rev-vdW-DF2 relaxed the structures, and r²SCAN+rVV10, optB88-vdW and BEEF-vdW are single points on those. These calculations missed our marks against measured monolayers, as their changes of work function are off by 69 to 87%, mostly too negative, and their energies are unchecked. A second, harder search of 55 random layers found a packing over 0.1 eV lower for 3 of them, by up to 0.3 eV (16%). It moved their changes of work function, which depend strongly on the packing, by about 0.14 eV (12%) on average, and by up to 1.6 eV."], "members": [{"member": "R = phenyl", "rev-vdW-DF2": -2.41, "r²SCAN+rVV10": -2.66, "optB88-vdW": -2.38, "BEEF-vdW": -1.81}, {"member": "R = octyl", "rev-vdW-DF2": -2.65, "r²SCAN+rVV10": -2.92, "optB88-vdW": -2.74, "BEEF-vdW": -1.95}, {"member": "R = dodecyl", "rev-vdW-DF2": -3.01, "r²SCAN+rVV10": -3.29, "optB88-vdW": -3.23, "BEEF-vdW": -2.23}, {"member": "R = octadecyl", "rev-vdW-DF2": -3.57, "r²SCAN+rVV10": -3.85, "optB88-vdW": -4.0, "BEEF-vdW": -2.63}], "agreement": {"margin": 0.1, "all methods": {"on_each_member's_sign": {"agree": 4, "disagree": 0}, "on_each_pair's_order": {"agree": 6, "disagree": 0}}, "r²SCAN+rVV10 against rev-vdW-DF2": {"on_each_member's_sign": {"agree": 4, "disagree": 0}, "on_each_pair's_order": {"agree": 6, "disagree": 0}, "mean_difference": -0.27, "mean_absolute_difference_as_percent_of_the_mean_size": 9.3, "mean_absolute_difference_in_changes_between_members_as_percent_of_their_mean_size": 2.6}, "optB88-vdW against rev-vdW-DF2": {"on_each_member's_sign": {"agree": 4, "disagree": 0}, "on_each_pair's_order": {"agree": 6, "disagree": 0}, "mean_difference": -0.178, "mean_absolute_difference_as_percent_of_the_mean_size": 6.6, "mean_absolute_difference_in_changes_between_members_as_percent_of_their_mean_size": 39.3}, "BEEF-vdW against rev-vdW-DF2": {"on_each_member's_sign": {"agree": 4, "disagree": 0}, "on_each_pair's_order": {"agree": 6, "disagree": 0}, "mean_difference": 0.755, "mean_absolute_difference_as_percent_of_the_mean_size": 25.9, "mean_absolute_difference_in_changes_between_members_as_percent_of_their_mean_size": 28.6}}}, {"quantity": "the change of work function, in eV", "methods_and_checks": ["Plane-wave PAW DFT in VASP 6.6.1, at 0 K with no vibrations. rev-vdW-DF2 relaxed the structures, and r²SCAN+rVV10, optB88-vdW and BEEF-vdW are single points on those. These calculations missed our marks against measured monolayers, as their changes of work function are off by 69 to 87%, mostly too negative, and their energies are unchecked. A second, harder search of 55 random layers found a packing over 0.1 eV lower for 3 of them, by up to 0.3 eV (16%). It moved their changes of work function, which depend strongly on the packing, by about 0.14 eV (12%) on average, and by up to 1.6 eV."], "members": [{"member": "R = phenyl", "rev-vdW-DF2": -1.47, "r²SCAN+rVV10": -1.41, "optB88-vdW": -1.43, "BEEF-vdW": -1.29}, {"member": "R = octyl", "rev-vdW-DF2": -1.49, "r²SCAN+rVV10": -1.45, "optB88-vdW": -1.45, "BEEF-vdW": -1.33}, {"member": "R = dodecyl", "rev-vdW-DF2": -1.49, "r²SCAN+rVV10": -1.45, "optB88-vdW": -1.46, "BEEF-vdW": -1.34}, {"member": "R = octadecyl", "rev-vdW-DF2": -1.49, "r²SCAN+rVV10": -1.45, "optB88-vdW": -1.46, "BEEF-vdW": -1.33}], "agreement": {"margin": 0.3, "all methods": {"on_each_member's_sign": {"agree": 4, "disagree": 0}, "on_each_pair's_order": {"agree": 0, "disagree": 0, "too_close_to_tell": 6}}, "r²SCAN+rVV10 against rev-vdW-DF2": {"on_each_member's_sign": {"agree": 4, "disagree": 0}, "on_each_pair's_order": {"agree": 0, "disagree": 0, "too_close_to_tell": 6}, "mean_difference": 0.045, "mean_absolute_difference_as_percent_of_the_mean_size": 3.0, "mean_absolute_difference_in_changes_between_members_as_percent_of_their_mean_size": null}, "optB88-vdW against rev-vdW-DF2": {"on_each_member's_sign": {"agree": 4, "disagree": 0}, "on_each_pair's_order": {"agree": 0, "disagree": 0, "too_close_to_tell": 6}, "mean_difference": 0.035, "mean_absolute_difference_as_percent_of_the_mean_size": 2.4, "mean_absolute_difference_in_changes_between_members_as_percent_of_their_mean_size": null}, "BEEF-vdW against rev-vdW-DF2": {"on_each_member's_sign": {"agree": 4, "disagree": 0}, "on_each_pair's_order": {"agree": 0, "disagree": 0, "too_close_to_tell": 6}, "mean_difference": 0.162, "mean_absolute_difference_as_percent_of_the_mean_size": 10.9, "mean_absolute_difference_in_changes_between_members_as_percent_of_their_mean_size": null}}}]}